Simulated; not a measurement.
{"film": "amorphous In–Ga–Mg oxide (In:Ga:Mg = 1:1:1)", "defect": "an oxygen vacancy", "series": "Oxygen vacancies in amorphous In–Ga–Mg oxide (In:Ga:Mg = 1:1:1), from site to site", "method": "Plane-wave PAW DFT in our DFT code, at the one k-point (¼, ¼, ¼) and at the film's own fixed lattice. r²SCAN found the structures, with the middle of a smooth cutoff at 330 eV in the searches and then at 540 eV. HSE06, DD-PBE0 and HISS are single points at those structures, at 510 eV. DD-PBE0 has 1/ε∞ = 0.3 of exact exchange, by the film's calculated ε∞, and HISS is a double range-separated hybrid. An even number of electrons was relaxed without spin, and then tested for a lower magnetic state in r²SCAN, but in the hybrids only at saddles with a narrow gap. \"HSE06, relaxed\" is no single point, but has each structure converged again in HSE06. At each charge DFT relaxed starting structures about the site, and for a full shell that stayed there a learned potential proposed more. The lowest form at the site was taken, which needn't be the lowest in the cell. Where hops were searched, it then settled, step by step, into any lower minimum that it reaches with its electrons kept, either over less than 0.2 eV or, if that minimum is no hop away, by a way no higher than its lowest hop. Values are for the settled form unless they say otherwise. A vacancy lies at that O site of the perfect film which is left over when all O are matched to those by the least movement, so it can move while trapped electrons stay on some of the same metals. An ionised one often settles at another site, and its main level then includes that move. Annealing, which wasn't done, would let an ionised one find lower sites and the glass close up further about it, and so raise its levels. Where no other start held two electrons, some moved metals or an O by 1 to 3 Å to make room for them, and how fast such a form arises is unknown. A hop moves an O or H by over 1.5 Å to another site, or changes what an H is bonded to. It keeps any trapped electrons at every minimum and saddle on its way, and in r²SCAN has a barrier back of at least 0.15 eV. Its barrier is r²SCAN's highest saddle over the start, with no zero-point energy or correction for images. Where it has several, those within 0.1 eV of that one were tested too, and some lower ones, as where its prefactor is large. Its rate adds the waiting time over any of them that lengthens the wait by a quarter or more in some method. An untested one may still be the slowest. A rate is along that one way, and counts no time in any minimum but the start. A hop's end may fall further. A single hop may be undone, so these aren't the activation energies of diffusion. Climbing-image nudged elastic bands (NEBs) ran towards the likeliest neighbouring minima. A saddle was sought at each hump, and any that converged was relaxed down both sides, until saddles, or NEBs with no hump, joined the two ends, or a few rounds had run. The lowest hops found are given, with each sort of end in turn. Rates are from harmonic transition-state theory with quantum modes and no thermal expansion, times Skodje and Truhlar's tunnelling factor for a parabolic barrier. A prefactor is one saddle's rate divided by exp(−barrier/kT), so it includes the zero-point energy, which the barrier leaves out. Every method's rate has r²SCAN's prefactor, in which any other mode within 15 cm⁻¹ of zero counts as 15. The modes are the whole cell's, at the lower cutoff. Structures and charges are r²SCAN's. A metal counts as bonded to O and to H within 2.65 and 2.45 Å for In, 2.35 and 2.2 Å for Ga and 2.65 and 2.45 Å for Mg. A bond to O is broken or made if it passes that by 0.15 Å on both sides. Coordinates are in Å from the O, the vacant site, the H or the middle of two H.", "film's_making": "The film is modelled by 6 cubic and periodic cells of 154 atoms, with no surface and no hydrogen of their own. They're fully oxidised (In at +3, Ga at +3, Mg at +2), so no cation dopes them, and they have no carriers. A learned potential cooled each from a melt, at 30 K/ps from 1,900 to 700 K, at no pressure. Its cations began mixed at random, and cells so small can't show whether they would separate. r²SCAN relaxed the cells to zero pressure, though a cube keeps a shear stress, mostly of 1 to 2 GPa, and aged them: it put a vacancy (neutral, and +2) or a proton at each O, or a hydride beside each metal atom, relaxed, undid that and relaxed again, and kept forms that were over 0.04 eV lower with no O–O or metal–metal bond. A wider search can still find lower ones. A sputtered or ALD film isn't made so, and its structure may differ.", "known_errors": "A random sample of defects was repeated, across some tens of amorphous oxides of In or Sn with various other cations. At the same structures, 55 r²SCAN barriers differed in VASP by 0.04 eV (root mean square; 5% of their mean). Against the RPA at the same structures, 227 barriers differed by 14% of their mean in r²SCAN, 8% in HSE06, 7% in DD-PBE0 and 18% in HISS (root mean squares). On average r²SCAN's were 7% lower, and HISS's 7% higher. The following tests are of the same methods in amorphous In–Ga–Zn oxides, and not in this film. At 34 sites r²SCAN's search was repeated with twice the effort and another seed. Of their 50 lowest barriers, 37 stayed within 0.05 eV. The rest moved by a median of 24%, and three several-fold, mostly as the defect began in another form. At the full cutoff and with opposite finite differences, 12 hops' r²SCAN prefactors moved by 0.08 of a decade (root mean square; 20%), but the harmonic approximation itself wasn't tested. Converged again in cells eight times as large, in r²SCAN at the lower cutoff, 61 barriers moved by 0.10 eV (root mean square; 12% of their mean), and most where the defect rearranges the film widely. Nine more had saddles whose filled level lay over r²SCAN's conduction edge or within 0.3 eV of it, and at least four of those ionised. Even with their electrons kept at the defect, the nine fell by 25% on average (17% in HSE06 at those structures), and two by over 75%. ", "lab_check": "Nothing that this method gives for defects in this film has been checked against measurements. Against six measured amorphous oxides with Sn or Mg, HSE06's gaps were on average 31% too narrow, and HISS's and DD-PBE0's 12 and 15% off (root mean squares). What follows is of the same method in oxides of In, Ga and Zn alone. We found no measured barrier or rate that is known to be this defect's, so these values are unchecked. Models of films' anneals and transistors' drift that were built on like calculations have missed their tests against measurements.", "cell": {"atoms": "In22 Ga22 Mg22 O88", "side_Å": 12.43, "film's_density_g/cm³": 5.2}, "site": "cell 1, site 88 (Ga2Mg), an O that was chosen at random, apart from its cell's others", "charges": [{"charge": "+2", "start": {"vacant_O_site_in_the_perfect_film,_which_isn't_the_chosen_one": {"its_metals_(and_how_many_O_each_has)": "Mg at 2.02 Å (4 O), In at 2.09 Å (5 O), Mg at 2.25 Å (5 O), Mg at 2.35 Å (6 O)", "Bader_charge_e": -1.52, "electron's_potential_energy_over_the_mean_at_O_eV": 0.64}}, "search": "28 relaxations at neighbouring places, 77 NEBs and 75 saddles", "hops": [{"hop": "the vacancy moves", "saddles_on_the_way": 3, "at_the_highest": "a rearrangement on the way", "film's_change": {"furthest_move": "Mg by 2.06 Å", "move_over_0.5_Å": "5 Mg, 10 O and 2 In", "bonds_broken": "4 In–O, 3 Ga–O and 8 Mg–O", "bonds_made": "3 In–O, 2 Ga–O and 7 Mg–O"}, "saddle": {"its_unstable_mode_moves_most": "O", "moving_O's_metals": "Ga at 1.82 Å (4 O), In at 2.06 Å (5 O)", "atoms_within_3.5_Å_of_the_moving_O_xyz": "O 0.00 0.00 0.00; Ga -1.37 -0.69 0.99; In -0.77 0.30 -1.89; O 2.32 0.90 -1.13; Mg -0.59 1.87 1.93; In 2.31 -1.22 -0.97; O 2.32 -1.27 1.13; O -2.21 0.85 1.65; O -2.82 0.24 -1.03; O -0.68 -1.51 2.52; O 0.88 -2.79 -0.92; O 0.44 2.97 0.70; O -2.31 -2.06 0.18; Mg 2.29 2.06 0.37; O -1.24 2.36 -1.92; Mg 1.12 -2.11 2.30", "imaginary_wavenumber_cm⁻¹": 64}, "end": {"metals_about_the_emptied_site": "Ga2Mg"}, "end_over_the_start_eV": {"r²SCAN": 0.85, "HSE06": 0.87, "DD-PBE0": 0.9, "HISS": 0.95, "HSE06, relaxed": 0.86}, "barrier_eV": {"r²SCAN": 1.61, "HSE06": 1.62, "DD-PBE0": 1.65, "HISS": 1.73, "HSE06, relaxed": 1.61}, "barrier's_range_across_methods": {"eV": 0.12, "percent_of_their_mean": 7}, "zero-point_change_eV": 0.0, "other_saddles_that_slow_it": [{"over_r²SCAN's_highest_eV": {"r²SCAN": -0.01, "HSE06": -0.02, "DD-PBE0": -0.03, "HISS": -0.04}, "imaginary_wavenumber_cm⁻¹": 50, "zero-point_change_eV": 0.0, "prefactor_THz": {"100 °C": 39.0, "250 °C": 43.0, "400 °C": 45.0}}], "rates": {"100 °C": {"prefactor_THz": 15.0, "log10_of_the_rate_per_second": {"r²SCAN": -8.7, "HSE06": -8.8, "DD-PBE0": -9.2, "HISS": -10.2, "HSE06, relaxed": -8.6}, "range_in_decades": 1.6}, "250 °C": {"prefactor_THz": 16.0, "log10_of_the_rate_per_second": {"r²SCAN": -2.4, "HSE06": -2.5, "DD-PBE0": -2.8, "HISS": -3.5, "HSE06, relaxed": -2.4}, "range_in_decades": 1.1}, "400 °C": {"prefactor_THz": 17.0, "log10_of_the_rate_per_second": {"r²SCAN": 1.0, "HSE06": 1.0, "DD-PBE0": 0.8, "HISS": 0.2, "HSE06, relaxed": 1.1}, "range_in_decades": 0.9}}, "notes": ["Its rates count the other saddle given too, while the barrier and the prefactor beside them are those of r²SCAN's highest alone. A height over it is from single points at both saddles, as the search left them, with spin tested only at a narrow gap. Relaxed HSE06 takes HSE06's."]}, {"hop": "the vacancy moves", "saddles_on_the_way": 1, "film's_change": {"furthest_move": "O by 1.99 Å", "move_over_0.5_Å": "7 O, 2 Mg, 1 In and 1 Ga", "bonds_broken": "4 In–O, 2 Ga–O and 4 Mg–O", "bonds_made": "3 In–O, 2 Ga–O and 3 Mg–O"}, "saddle": {"its_unstable_mode_moves_most": "O", "moving_O's_metals": "Ga at 1.92 Å (4 O), In at 2.21 Å (5 O), Ga at 2.27 Å (5 O)", "atoms_within_3.5_Å_of_the_moving_O_xyz": "O 0.00 0.00 0.00; Ga 1.10 -1.21 -1.02; In 1.40 1.71 -0.06; Ga 0.04 -1.67 1.54; O 1.87 -1.86 0.53; O 1.98 0.09 -1.91; O -1.73 -1.19 1.85; Mg 0.08 0.85 -2.71; Mg -1.85 0.93 2.04; Mg -2.70 0.48 -1.15; O 0.45 -2.67 -1.83; O -1.71 1.77 -2.29; O 0.92 2.57 -2.03; O -0.14 0.86 3.36", "imaginary_wavenumber_cm⁻¹": 122}, "end": {"metals_about_the_emptied_site": "InGaMg2"}, "end_over_the_start_eV": {"r²SCAN": 0.72, "HSE06": 0.69, "DD-PBE0": 0.69, "HISS": 0.72, "HSE06, relaxed": 0.67}, "barrier_eV": {"r²SCAN": 1.69, "HSE06": 1.75, "DD-PBE0": 1.8, "HISS": 1.96, "HSE06, relaxed": 1.73}, "barrier's_range_across_methods": {"eV": 0.27, "percent_of_their_mean": 15}, "zero-point_change_eV": -0.03, "rates": {"100 °C": {"prefactor_THz": 8.1, "log10_of_the_rate_per_second": {"r²SCAN": -9.9, "HSE06": -10.8, "DD-PBE0": -11.5, "HISS": -13.5, "HSE06, relaxed": -10.4}, "range_in_decades": 3.7}, "250 °C": {"prefactor_THz": 7.2, "log10_of_the_rate_per_second": {"r²SCAN": -3.4, "HSE06": -4.0, "DD-PBE0": -4.5, "HISS": -6.0, "HSE06, relaxed": -3.8}, "range_in_decades": 2.6}, "400 °C": {"prefactor_THz": 6.8, "log10_of_the_rate_per_second": {"r²SCAN": 0.2, "HSE06": -0.3, "DD-PBE0": -0.7, "HISS": -1.8, "HSE06, relaxed": -0.1}, "range_in_decades": 2.0}}}, {"hop": "the vacancy moves", "saddles_on_the_way": 2, "at_the_highest": "a rearrangement on the way", "film's_change": {"furthest_move": "O by 2.01 Å", "move_over_0.5_Å": "5 O, 4 Mg and 1 Ga", "bonds_broken": "3 Ga–O and 7 Mg–O", "bonds_made": "1 In–O, 2 Ga–O and 4 Mg–O"}, "saddle": {"its_unstable_mode_moves_most": "O", "moving_O's_metals": "Mg at 2.12 Å (5 O), In at 2.26 Å (6 O), Mg at 2.27 Å (5 O), Mg at 2.40 Å (5 O)", "atoms_within_3.5_Å_of_the_moving_O_xyz": "O 0.00 0.00 0.00; Mg 1.01 0.42 -1.82; In -0.99 0.69 1.91; Mg 0.30 -2.16 -0.65; Mg 1.42 1.83 0.63; O 0.80 2.26 -1.21; O 0.48 -1.56 -2.50; O 0.14 -1.10 2.78; Ga -2.96 -0.58 -0.09; O 2.21 -2.17 0.08; O -2.48 -0.82 1.74; In -1.28 2.42 -1.54; Mg 1.32 -2.25 1.80; O 0.29 2.31 2.17; O -0.34 -3.09 1.00; O -3.00 1.02 -1.22; O -0.58 0.99 -3.23", "imaginary_wavenumber_cm⁻¹": 76}, "end": {"metals_about_the_emptied_site": "InMg3"}, "end_over_the_start_eV": {"r²SCAN": 0.18, "HSE06": 0.17, "DD-PBE0": 0.17, "HISS": 0.18}, "barrier_eV": {"r²SCAN": 1.78, "HSE06": 1.84, "DD-PBE0": 1.89, "HISS": 1.96, "HSE06, relaxed": 1.83}, "barrier's_range_across_methods": {"eV": 0.18, "percent_of_their_mean": 10}, "zero-point_change_eV": -0.06, "other_saddles_that_slow_it": [{"over_r²SCAN's_highest_eV": {"r²SCAN": -0.01, "HSE06": -0.07, "DD-PBE0": -0.11, "HISS": -0.15}, "imaginary_wavenumber_cm⁻¹": 107, "zero-point_change_eV": -0.01, "prefactor_THz": {"100 °C": 81.0, "250 °C": 88.0, "400 °C": 92.0}}], "rates": {"100 °C": {"prefactor_THz": 1000.0, "log10_of_the_rate_per_second": {"r²SCAN": -10.1, "HSE06": -10.3, "DD-PBE0": -10.7, "HISS": -11.6, "HSE06, relaxed": -10.1}, "range_in_decades": 1.5}, "250 °C": {"prefactor_THz": 910.0, "log10_of_the_rate_per_second": {"r²SCAN": -3.2, "HSE06": -3.3, "DD-PBE0": -3.5, "HISS": -4.1, "HSE06, relaxed": -3.2}, "range_in_decades": 0.9}, "400 °C": {"prefactor_THz": 870.0, "log10_of_the_rate_per_second": {"r²SCAN": 0.6, "HSE06": 0.6, "DD-PBE0": 0.4, "HISS": 0.0, "HSE06, relaxed": 0.6}, "range_in_decades": 0.6}}, "notes": ["At the end, relaxing in HSE06 led to another structure, with a move of 0.6 Å, so that has no value.", "Its rates count the other saddle given too, while the barrier and the prefactor beside them are those of r²SCAN's highest alone. A height over it is from single points at both saddles, as the search left them, with spin tested only at a narrow gap. Relaxed HSE06 takes HSE06's."]}]}, {"charge": "0", "start": {"vacant_O_site_in_the_perfect_film": {"its_metals_(and_how_many_O_each_has)": "Ga at 1.80 Å (4 O), Ga at 1.82 Å (4 O), Mg at 2.08 Å (6 O)", "Bader_charge_e": -1.4, "electron's_potential_energy_over_the_mean_at_O_eV": -0.19}, "trapped_electrons": {"of_the_highest_filled_level": "Ga with 3 O has 18% (and gains 0.64 e), Ga with 3 O has 16% (and gains 0.62 e)", "closest_of_those_metals": "Ga–Ga at 2.57 Å, against 3.34 in the perfect film"}}, "search": "12 relaxations at neighbouring places, 18 NEBs and 15 saddles", "ionising": "It can give electrons to the conduction band. In r²SCAN the lowest such way found has its top 1.28 eV over the start. That is only an upper bound, and has no rate, since the band lies well over its true edge at this k-point. That way is lower than any hop that was found at this charge, so in r²SCAN it would probably ionise first.", "hops": [{"hop": "the vacancy moves", "saddles_on_the_way": 3, "film's_change": {"furthest_move": "O by 3.25 Å", "move_over_0.5_Å": "2 O, 1 Mg and 1 In", "bonds_broken": "2 In–O and 3 Mg–O", "bonds_made": "1 In–O, 2 Ga–O and 3 Mg–O"}, "saddle": {"its_unstable_mode_moves_most": "O", "moving_O's_metals": "Ga at 1.98 Å (4 O), In at 2.15 Å (5 O), Ga at 2.16 Å (4 O)", "atoms_within_3.5_Å_of_the_moving_O_xyz": "O 0.00 0.00 0.00; Ga 1.08 -1.30 -1.04; In 1.18 1.78 -0.24; Ga -0.32 -1.63 1.38; O 1.76 0.22 -1.96; Mg -0.42 0.88 -2.63; O -2.08 -1.05 1.71; Mg -2.16 1.03 1.74; O -0.01 -2.30 -2.09; O -0.52 1.05 3.15; O 3.21 1.29 0.19", "imaginary_wavenumber_cm⁻¹": 254}, "end": {"trapped_electrons": {"of_the_highest_filled_level": "In with 2 O has 39% (and gains 1.12 e), Mg with 5 O has 4% (and gains 0.01 e)", "closest_of_those_metals": "In–Mg at 3.45 Å, against 3.65 in the perfect film"}, "metals_about_the_emptied_site": "InMg3"}, "end_over_the_start_eV": {"r²SCAN": -0.06, "HSE06": -0.13, "DD-PBE0": -0.17, "HISS": -0.16, "HSE06, relaxed": -0.23}, "barrier_eV": {"r²SCAN": 1.44, "HSE06": 1.6, "DD-PBE0": 1.78, "HISS": 2.07, "HSE06, relaxed": 1.58}, "barrier's_range_across_methods": {"eV": 0.63, "percent_of_their_mean": 37}, "zero-point_change_eV": -0.06, "rates": {"100 °C": {"prefactor_THz": 360.0, "log10_of_the_rate_per_second": {"DD-PBE0": -9.5}}, "250 °C": {"prefactor_THz": 290.0, "log10_of_the_rate_per_second": {"DD-PBE0": -2.7}}, "400 °C": {"prefactor_THz": 270.0, "log10_of_the_rate_per_second": {"DD-PBE0": 1.1}}}, "notes": ["At the saddle, in r²SCAN, HSE06, HISS and relaxed HSE06, the highest filled level lies over the conduction edge or within 0.3 eV of it, so in a larger cell the band may take its electrons."]}], "notes": ["The search went on past any minimum in which its electrons stayed on the same two metals, or in the same lone pair of a Sn, Sb or Ge, and counted that as its own site."]}], "note_on_the_runs": "A run of rough relaxations has up to four, with the time of all and the steps of the longest.", "run_times": ["rough r²SCAN relaxations of a search, in our DFT code, 12 runs (153 atoms): 442 to 1,554 s each on 4 vCPUs (AMD EPYC, Intel Xeon).", "rough r²SCAN bands, with their saddles and descents, in our DFT code, 95 runs (153 atoms): 136 to 5,405 s each on 4 vCPUs (AMD EPYC, Intel Xeon).", "r²SCAN saddle search and single point, in our DFT code, 5 runs (153 atoms): 238 to 925 s each on 8 vCPUs (AMD EPYC, Intel Xeon).", "single points in HSE06, DD-PBE0, HISS, with the search for lower states, in our DFT code, 4 runs (153 atoms): 585 to 1,590 s each on 16 vCPUs (AMD EPYC, Intel Xeon).", "HSE06 saddle search and single point, in our DFT code, 2 runs (153 atoms): 25 to 28 s each on one H100.", "r²SCAN relaxation and single point, in our DFT code, 4 runs (153 atoms): 205 to 640 s each on 8 vCPUs (Intel Xeon).", "HSE06 relaxation and single point, in our DFT code, 2 runs (153 atoms): 20 to 28 s each on one H100.", "the whole cell's rough r²SCAN force constants, by finite differences, in our DFT code, 8 runs (153 atoms): 146 to 164 s each on one H100.", "HSE06 saddle search and single point, in our DFT code, 2 runs (153 atoms): 1,374 to 1,549 s each on 16 vCPUs (Intel Xeon).", "single points in HSE06, DD-PBE0, HISS, with the search for lower states, in our DFT code, 3 runs (153 atoms): 35 to 49 s each on one H100.", "HSE06 relaxation and single point, in our DFT code, 2 runs (153 atoms): 538 to 767 s each on 16 vCPUs (Intel Xeon).", "single points in HSE06, DD-PBE0, HISS, with the search for lower states, in our DFT code (153 atoms): 1,701 s on 32 vCPUs (AMD EPYC).", "the whole cell's rough r²SCAN force constants, by finite differences, in our DFT code (153 atoms): 4,043 s on 16 vCPUs (Intel Xeon).", "single points in r²SCAN, HSE06, DD-PBE0, HISS, with the search for lower states, in our DFT code, 5 runs (153 atoms): 37 to 54 s each on one H100."]}